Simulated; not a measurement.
{"property": "nucleation of a metal on a surface: a small cluster, flat against heaped", "metal": "Ni", "atoms": 2, "substrate": "graphene", "series": ["Ni clusters on graphene, by the number of atoms", "Clusters of 2 atoms on graphene, by the metal", "Clusters of 2 Ni atoms, by the substrate"], "slab": "It's one free-standing layer. Its cell has 50 atoms.", "method": "Plane-wave PAW DFT, with a dipole correction, a 4×4 k-mesh and 0.05 eV of Gaussian smearing, from which the energies are extrapolated to none. r²SCAN+rVV10 (cutoff 510 eV) chose the structures. PBEsol (420 eV) and rev-vdW-DF2 (420 eV) relaxed those again wherever they give a value, with no wider search. Each of these has its own lattice constant. In the DFT code each final energy had a search for lower electronic states with collinear spins, which doesn't try every magnetic order. There is no spin–orbit, zero-point or thermal term, and no vibrations were calculated. The free atom is in each method's lowest state, which needn't be the real atom's.", "search": "The learned potentials PET-MAD-S v1.6.0 and PET-OMat-S v1.0.0 (with D3) and a third one relaxed 350 random, grown and altered starts, and any that split or came within 4.3 Å of its periodic image was dropped. r²SCAN+rVV10 at 450 eV on a 2×2 k-mesh shifted off Γ began to relax 12 of their low structures, and went on with 6, of which 3 had the full settings. A potential also chose some of the relaxations' steps, but every structure here ends on DFT's own forces (at most 0.06 eV/Å, or 0.08 in the other relaxed methods).", "definitions": "A cluster is heaped if an atom sits on top of others, or stands over 1.2 Å above one and clearly further from the slab, so an upright one counts. Any other is called flat, and can be tilted, puckered or even three-dimensional. Either may be a saddle. One under which a bond of the slab has parted counts apart, as reacted. Reactions, alloying and defects weren't searched for. But for their difference, the energies are of the lower of flat and heaped, and a positive binding is a gain.", "known_errors": "This method missed our own marks against measurements. In r²SCAN+rVV10, dimers' binding on metals had a median error of 47% (0.09 eV; always guessing the measured median gives 34%), too strong in 6 of 14, with the right sign in 10 of 11 changes over 0.1 eV. Lone atoms' binding, nearly all on metals, had a median error of 26% (0.53 eV; always guessing the measured median gives 15%), too strong in 21 of 26, with the right sign in 48 of 62 changes over 0.1 eV. Whether the flat cluster of six is the lower gave the observed wetting in 50 of 59 pairs, and wrongly said 'wets' in 9 and 'does not wet' in 0, while guessing that metals alone are wetted gets 50. No nitride, silica or passivated face was among these. A search of twice the effort from another seed, on 25 random pairs of this sort, ended over 0.1 eV lower for 8 of 129 structures and as much higher for 1 (by at most 1.2 eV, or 11% of that one's binding against free atoms). It found 6 forms that the first hadn't, and missed 3. With a denser mesh (and a metal one layer thicker) or a wider sheet, the binding per atom of 12 clusters of four against free atoms moved by at most 0.09 eV (2%). Heaped less flat moved by at most 0.11 eV (10% of its mean size), but for one case whose new search missed the lowest heap, by 2.0 eV.", "doubts": ["Some of these results are doubtful; see the notes after them."], "energies_eV": {"heaped less flat, for the whole cluster (positive if flat is lower)": {"r²SCAN+rVV10": -0.31, "PBEsol": -0.02, "rev-vdW-DF2": -0.17}, "binding per atom, against lone adatoms": {"r²SCAN+rVV10": 0.68, "PBEsol": 0.21, "rev-vdW-DF2": 0.44}, "binding of the last atom, against a lone adatom": {"r²SCAN+rVV10": 1.36, "PBEsol": 0.41, "rev-vdW-DF2": 0.89}, "energy per atom over the bulk metal": {"r²SCAN+rVV10": 2.98, "PBEsol": 3.16, "rev-vdW-DF2": 2.88}, "binding per atom, against free atoms": {"r²SCAN+rVV10": 1.87, "PBEsol": 2.3, "rev-vdW-DF2": 2.0}}, "agreement_on_the_sign": {"heaped less flat, for the whole cluster (positive if flat is lower)": "too close to tell, as a value is within 0.05 eV of zero", "binding per atom, against lone adatoms": "all 3 methods agree"}, "structures_in_r²SCAN+rVV10": {"surface_cell_ang": [[12.27, 0.0], [6.14, 10.63]], "flat": {"shape": "a line", "raised_atoms": 0, "distances_between_neighbours_ang": [2.23], "each_atom's_nearest_in_the_slab_ang": ["C 2.04, C 2.04", "C 2.04, C 2.04"], "heights_over_the_clean_slab's_highest_atom_but_H_ang": [2.0, 2.0], "largest_move_of_a_slab_atom_but_H_ang": 0.1, "bader_charge_e": 0.43, "atoms'_Hirshfeld_moments_muB": [1.0, 1.0], "moment_of_the_cell_muB": 2.0, "work_function_eV": 4.2, "binding_within_the_cluster_lifted_off_and_frozen_eV": 2.01, "binding_of_that_frozen_cluster_to_the_slab_eV": 1.42, "distance_to_its_periodic_image_ang": 10.0, "atoms_from_its_middle_ang": ["Ni 0.56 -0.96 0.00", "Ni -0.56 0.96 0.00"], "nearest_slab_atoms_ang": ["C -1.24 0.71 -1.90", "C -0.01 -1.43 -1.90", "C 1.24 -0.70 -1.90", "C 0.01 1.43 -1.90", "C -1.24 -0.72 -1.95", "C 1.25 0.72 -1.95", "C 0.00 -2.85 -1.97", "C -2.47 1.43 -1.97", "C 2.47 -1.42 -1.97", "C 0.00 2.85 -1.97", "C 1.23 -3.55 -1.99", "C -2.46 2.84 -1.99", "C 2.46 -2.84 -1.99", "C -1.23 3.55 -1.99"]}, "heaped": {"shape": "a line", "raised_atoms": 1, "distances_between_neighbours_ang": [2.13], "each_atom's_nearest_in_the_slab_ang": ["C 4.04", "C 2.19, C 2.19, C 2.19, C 2.19, C 2.19, C 2.19"], "heights_over_the_clean_slab's_highest_atom_but_H_ang": [3.76, 1.63], "largest_move_of_a_slab_atom_but_H_ang": 0.04, "bader_charge_e": 0.23, "atoms'_Hirshfeld_moments_muB": [1.5, 0.5], "moment_of_the_cell_muB": 2.0, "work_function_eV": 4.28, "binding_within_the_cluster_lifted_off_and_frozen_eV": 2.13, "binding_of_that_frozen_cluster_to_the_slab_eV": 1.61, "distance_to_its_periodic_image_ang": 12.3, "atoms_from_its_middle_ang": ["Ni 0.01 -0.02 1.06", "Ni -0.01 0.02 -1.06"], "nearest_slab_atoms_ang": ["C -1.25 0.74 -2.72", "C -0.01 1.45 -2.72", "C 1.23 0.74 -2.72", "C -1.25 -0.69 -2.73", "C -0.01 -1.40 -2.73", "C 1.23 -0.69 -2.73", "C 2.46 1.44 -2.70", "C -0.01 2.87 -2.70", "C -2.48 1.44 -2.70", "C -2.47 -1.40 -2.70", "C 2.45 -1.40 -2.71", "C -0.01 -2.82 -2.70"]}}, "lone_adatom": {"binding_against_the_free_atom_eV": {"r²SCAN+rVV10": 1.19, "PBEsol": 2.09, "rev-vdW-DF2": 1.55}, "in_r²SCAN+rVV10": {"each_atom's_nearest_in_the_slab_ang": ["C 2.09, C 2.09, C 2.09, C 2.09, C 2.09, C 2.09"], "heights_over_the_clean_slab's_highest_atom_but_H_ang": [1.5], "largest_move_of_a_slab_atom_but_H_ang": 0.03, "bader_charge_e": 0.49, "atoms'_Hirshfeld_moments_muB": [0.0], "moment_of_the_cell_muB": 0.0, "work_function_eV": 3.7}}, "free_atom's_unpaired_electrons": {"r²SCAN+rVV10": 2.0, "PBEsol": 2.0, "rev-vdW-DF2": 2.0}, "bulk_metal_cohesive_energy_eV": {"r²SCAN+rVV10": 4.85, "PBEsol": 5.46, "rev-vdW-DF2": 4.88}, "clean_slab_in_r²SCAN+rVV10": {"work_function_eV": 4.27}, "notes_on_the_results": {"doubts": ["The program questioned the state or energy of the free atom in rev-vdW-DF2 (unfinished_search)."]}, "run_times": ["relaxations with a learned potential, and not DFT, 5 runs (51 to 52 atoms): 1 to 10 s each on one shared H100.", "search for a cluster's structures on the learned potential PET-MAD-S v1.6.0, 2 runs (51 to 52 atoms): 98 to 241 s each on 8 vCPUs (AMD EPYC).", "search for a cluster's structures on the learned potential PET-OMat-S v1.0.0, 2 runs (51 to 52 atoms): 98 to 105 s each on 8 vCPUs (AMD EPYC, Intel Xeon).", "r²SCAN+rVV10 points of a first look at a cluster, in the DFT code, 10 runs (51 to 52 atoms): 40 to 195 s each on 8 vCPUs (AMD EPYC, Intel Xeon).", "r²SCAN+rVV10 points of a first look at a cluster (first steps chosen on PET-MAD-S v1.6.0, corrected to them), in the DFT code, 5 runs (51 to 52 atoms): 78 to 219 s each on 8 vCPUs (AMD EPYC, Intel Xeon).", "r²SCAN+rVV10 points of a first look at a cluster (first steps chosen on PET-OMat-S v1.0.0, corrected to them), in the DFT code, 5 runs (51 to 52 atoms): 96 to 259 s each on 8 vCPUs (AMD EPYC, Intel Xeon).", "r²SCAN+rVV10 points that relax a cluster (first steps chosen on PET-MAD-S v1.6.0, corrected to them), in the DFT code, 2 runs (51 to 52 atoms): 34 to 43 s each on 8 vCPUs (AMD EPYC).", "r²SCAN+rVV10 points that relax a cluster, in the DFT code, 3 runs (52 atoms): 65 to 233 s each on 8 vCPUs (AMD EPYC, Intel Xeon).", "r²SCAN+rVV10 points that relax a cluster (first steps chosen on PET-OMat-S v1.0.0, corrected to them), in the DFT code, 3 runs (51 to 52 atoms): 115 to 1,614 s each on 8 vCPUs (AMD EPYC).", "r²SCAN+rVV10 points that relax a cluster, with the search for lower states (first steps chosen on PET-MAD-S v1.6.0, corrected to them), in the DFT code (52 atoms): 339 s on 16 vCPUs (Intel Xeon).", "r²SCAN+rVV10 points that relax a cluster, with the search for lower states, in the DFT code (52 atoms): 253 s on 16 vCPUs (AMD EPYC).", "r²SCAN+rVV10 points that relax a cluster, with the search for lower states (first steps chosen on PET-OMat-S v1.0.0, corrected to them), in the DFT code, 2 runs (51 to 52 atoms): 127 to 519 s each on 16 vCPUs (AMD EPYC).", "PBEsol points that relax a cluster, with the search for lower states, in the DFT code (52 atoms): 94 s on 16 vCPUs (AMD EPYC).", "rev-vdW-DF2 points that relax a cluster, with the search for lower states, in the DFT code (52 atoms): 154 s on 16 vCPUs (Intel Xeon).", "r²SCAN+rVV10 single points of a cluster lifted off its slab, with the search for lower states, in the DFT code, 2 runs (2 atoms): 161 to 849 s each on 8 vCPUs (AMD EPYC).", "PBEsol points that relax a cluster, with the search for lower states (first steps chosen on PET-OMat-S v1.0.0, corrected to them), in the DFT code, 2 runs (51 to 52 atoms): 125 to 273 s each on 16 vCPUs (Intel Xeon).", "rev-vdW-DF2 points that relax a cluster, with the search for lower states (first steps chosen on PET-OMat-S v1.0.0, corrected to them), in the DFT code, 2 runs (51 to 52 atoms): 66 to 310 s each on 16 vCPUs (AMD EPYC).", "r²SCAN+rVV10 scan of a sheet's lattice constant in the DFT code (2 atoms): 6 s on 8 vCPUs (AMD EPYC).", "r²SCAN+rVV10 relaxation of a clean slab (50 atoms): 83 s on 16 vCPUs (AMD EPYC).", "test of whether clusters break a slab's bonds, on the learned potential PET-MAD-S v1.6.0 (54 atoms): 231 s on 4 vCPUs (AMD EPYC).", "test of whether clusters break a slab's bonds, on the learned potential PET-OMat-S v1.0.0 (54 atoms): 201 s on 4 vCPUs (AMD EPYC).", "drawing of a cluster's random starts, 14 runs (51 to 56 atoms): 1 to 3 s each on 4 vCPUs (AMD EPYC).", "PBEsol scan of a sheet's lattice constant in the DFT code (2 atoms): 5 s on 8 vCPUs (AMD EPYC).", "PBEsol relaxation of a clean slab, 2 runs (50 atoms): 5 to 56 s each on 16 vCPUs (AMD EPYC).", "rev-vdW-DF2 scan of a sheet's lattice constant in the DFT code (2 atoms): 8 s on 8 vCPUs (AMD EPYC).", "rev-vdW-DF2 relaxation of a clean slab, 2 runs (50 atoms): 7 to 63 s each on 16 vCPUs (AMD EPYC).", "r²SCAN+rVV10 single point of a clean slab, with the search for lower states, in the DFT code (50 atoms): 69 s on 16 vCPUs (AMD EPYC).", "r²SCAN+rVV10 states of a free atom in the DFT code (1 atoms): 150 s on 8 vCPUs (AMD EPYC).", "r²SCAN+rVV10 relaxation of a bulk metal in the DFT code (1 atoms): 9 s on 8 vCPUs (AMD EPYC).", "PBEsol single point of a clean slab, with the search for lower states, in the DFT code (50 atoms): 43 s on 16 vCPUs (AMD EPYC).", "PBEsol states of a free atom in the DFT code (1 atoms): 58 s on 8 vCPUs (AMD EPYC).", "PBEsol relaxation of a bulk metal in the DFT code (1 atoms): 9 s on 8 vCPUs (AMD EPYC).", "rev-vdW-DF2 single point of a clean slab, with the search for lower states, in the DFT code (50 atoms): 51 s on 16 vCPUs (AMD EPYC).", "rev-vdW-DF2 states of a free atom in the DFT code (1 atoms): 288 s on 8 vCPUs (AMD EPYC).", "rev-vdW-DF2 relaxation of a bulk metal in the DFT code (1 atoms): 9 s on 8 vCPUs (AMD EPYC)."]}